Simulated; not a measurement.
{"material": "Cmcm TaB(010) on Pmc2₁ InGaN₂(010) [wurtzite (10-10)]", "family": "metals on semiconductors and insulators", "design": {"substrate": "InGaN2", "film": "TaB", "fit": 1}, "method": "One abrupt interface between two stoichiometric slabs in vacuum, at 0 K, with the film strained to the substrate. Indices are on the axes of each space group's standard setting. Each crystal was relaxed beforehand in r²SCAN+rVV10 in VASP. The learned potential PET-MAD ranked its faces and endings, and with D3 chose the arrangement, and but for magnetic metals and some other magnets set the film's thinning and inner displacements and each slab's far face, which DFT holds as they are. r²SCAN+rVV10 in our DFT code (PAW, 480 eV, dipole correction) relaxed up to 6 Å on each side of the interface, and the same atoms of each slab alone, for up to three pairs of endings. The values are those of the pair with the highest work of separation less the cost of its two cuts, which is the potential's less what the bare slabs gain in DFT. Band edges are those of the unstrained bulk crystals in HSE06, plus any spin–orbit shift from r²SCAN in VASP, lined up by the atoms' potentials in each slab's middle, and followed to the interface along any field there.", "check_against_measurements": {"summary": "The barriers were compared with published measurements on 249 pairs, whatever face was measured and with a pair's two barriers related by its measured gap, and were 0.45 eV off for electrons and 0.53 for holes (root mean square), with the largest misses on wide gaps. Their differences between two substrates under one metal beat predicting none, though for electrons only narrowly without the gaps of over 5 eV, but those between two metals on one substrate didn't: they were 0.44 eV off against 0.38, though 70% of those measured at 0.2 eV or more had the right sign. The works were compared with those of 62 pairs, mostly from liquid drops on ceramics or glass and then raised by 28% (the median by which the solid metals' calculated surface energies exceed their liquids' measured surface tensions), and were 0.76 J/m² too high on average, most of all on nitrides, SiC and diamond, and their differences were worse than predicting none (1.04 against 0.54 J/m²). The dipole is unchecked. Where two metals' barriers were calculated to differ by 0.65 eV or more, the measured difference was typically a third of that, so a ranking of metals is the calculation's, and may not hold in real contacts. The 25 electron barriers that were calculated at 0.6 eV or less, with 1.5 eV or more for holes, were 0.5 eV too low on average. About a fifth of the library was added after this comparison: most of its magnets, ordered alloys and semimetals, every crystal of over 24 atoms, and those with Pr, Nd or a noble gas. Eleven electron barriers with those metals, seven of them Cr's, were then 0.77 eV off, or 0.43 without Cr on BN, which was 2.2 eV too low. Three more were stopped unfinished.", "properties": {"electron barrier": {"bar": "missed, with an error in a change of substrate of 0.63 eV, against a bar of 0.40 and 1.31 for predicting no change", "least_change_taken_as_resolved": "0.65 eV"}, "hole barrier": {"bar": "missed, with an error in a change of substrate of 0.80 eV, against a bar of 0.40 and 1.71 for predicting no change", "least_change_taken_as_resolved": "0.8 eV"}}, "failed": {"a barrier's change between two metals on one substrate": "an error of 0.44 eV, against a bar of 0.40 and 0.38 for predicting no change", "work of separation": "an error in a change of 1.04 J/m², against a bar of 0.45 and 0.54 for predicting no change"}}, "known_limit": "Against measurements of liquid metals on crystals with a gap, this method's works of separation did worse than predicting no change. They are those of ideal, clean faces, and can be many times the measured ones, above all on diamond, SiC and nitrides.", "warnings": ["Under this face, InGaN₂'s ordered cell has planes with unlike shares of In and Ga, where a random alloy's are alike. So its bare levels and the values belong to this ordering and ending, and needn't be the alloy's.", "InGaN₂ is a small ordered cell, which stands for a crystal whose mixed atoms are usually disordered. Its gap and band edges may differ from a random one's by a few tenths of an eV.", "Nothing tests how far the two crystals would react in time, or whether this interface could be grown. Other faces, endings or oxygen contents can give very different values."], "caution": "Some of these results are doubtful; see the notes after them.", "substrate": {"formula": "InGaN2", "space_group": "Pmc2_1", "lattice_lengths_A": [3.341, 5.848, 5.45], "face": "(010)", "cells_in_the_ending": 1, "outer_planes_before_relaxing": "InN, GaN at 1.0 Å, GaN at 2.8 Å", "on_the_relaxed_bare_face": "each element's outermost atom lies at a depth of 0.0 Å for N, 0.2 Å for In and 0.8 Å for Ga", "hse06_gap_eV": 1.59, "r2scan_rvv10_gap_without_spin_orbit_coupling_eV": 0.82, "spin_orbit_coupling_included": true, "bare_ionisation_energy_eV": 5.82, "bare_electron_affinity_eV": 4.23}, "film": {"formula": "TaB", "space_group": "Cmcm", "lattice_lengths_A": [3.273, 8.664, 3.15], "face": "(010)", "cells_in_the_ending": 1, "outer_planes_before_relaxing": "Ta, B at 0.7 Å, B at 1.8 Å, Ta at 2.5 Å", "on_the_relaxed_bare_face": "each element's outermost atom lies at a depth of 0.0 Å for Ta and 0.6 Å for B", "note": "The lattice lengths are the unstrained crystal's, and the bare levels the strained film's.", "bare_work_function_eV": 3.99}, "fit": "5 cells of TaB(010) on 3 of InGaN₂(010), with [100] along [100], in 54.6 Å² and 156 atoms; the film is strained by +3.8% and +2.1% in the plane and −1.1% along its normal", "values": {"electron_barrier_eV": -0.11, "hole_barrier_eV": 1.71, "work_of_separation_J_per_m2": 3.68, "shortest_distance_across_A": 2.0, "interface_dipole_eV": -0.13}, "standard_errors": {"work_of_separation_J_per_m2": 0.01, "electron_barrier_eV": 0.22, "hole_barrier_eV": 0.22, "interface_dipole_eV": 0.35, "shortest_distance_across_A": 0.01}, "definitions": {"electron_barrier_eV": "The substrate's conduction edge less the Fermi level.", "hole_barrier_eV": "The Fermi level less the substrate's valence edge.", "work_of_separation_J_per_m2": "The energy to part the interface into two relaxed slabs, with the film still strained.", "shortest_distance_across_A": "The shortest distance between an atom of the substrate and one of the film.", "interface_dipole_eV": "How far joining raises the film's levels against the substrate's, from where a common vacuum level puts them.", "standard_errors": "Rough allowances for tied endings, a field in a slab, charge in r²SCAN's bands or a semimetal's gap on the k-mesh. They aren't statistical, and leave out the method's own error."}, "search": ["the learned potential PET-MAD, with D3's dispersion, relaxed 32 placings of 4 pairs of endings, and has a work of separation of 3.32 J/m² for this one", "InGaN₂ ends, before relaxing and in one cell of its face, in InN, GaN at 1.0 Å, GaN at 2.8 Å", "TaB ends, before relaxing and in one cell of its face, in Ta, B at 0.7 Å, B at 1.8 Å, Ta at 2.5 Å", "InGaN₂'s indices are on its ordered cell's axes, and its (010) is the (10-10) face of its parent wurtzite"], "other_endings": ["in the same DFT with InGaN₂ ending in GaN, InN at 1.0 Å, which ranks 0.04 J/m² behind: electron barrier −0.28 eV, hole barrier 1.88 eV, dipole −0.70 eV and work of separation 3.69 J/m², with a bare ionisation energy of 6.56 eV for InGaN₂ and Ta–N nearest across (its joined cell's furthest atom, of N, moved 0.57 Å; less sure, for charge in r²SCAN's own bands and a negative barrier)", "in the same DFT with TaB ending in B, Ta at 0.7 Å, Ta at 2.5 Å, which ranks 1.38 J/m² behind: electron barrier 0.33 eV, hole barrier 1.27 eV, dipole +0.44 eV and work of separation 2.00 J/m², with a bare work function of 5.00 eV for TaB and Ta–N nearest across (its joined cell's furthest atom, of Ta, moved 0.67 Å)", "another pair of endings ties with the first, in this ranking or in the potential's alone, so its values could have come first"], "bonding": "shortest distance across 2.00 Å (Ta–N, the film's atom first); contacts within 1.17 times their covalent radii and 0.7 Å of both atoms' shortest: Ta–N 7.3 per nm² at 2.00–2.37 Å, Ta–In 5.5 per nm² at 2.66–2.77 Å", "structure": {"cell_A": [[3.341, 0.0, 0.0], [0.0, 16.349, 0.0], [0.0, 0.0, 48.0]], "symbols": "In N Ga N N Ga N In In N Ga N N Ga N In In N Ga N N Ga N In In N Ga N N Ga N In In N Ga N N Ga N In In N Ga N N Ga N In In N Ga N N Ga N In In N Ga N N Ga N In In N Ga N N Ga N In In N Ga N N Ga N In In N Ga N N Ga N In In N Ga N N Ga N In Ta B B Ta Ta B B Ta Ta B B Ta Ta B B Ta Ta B B Ta Ta B B Ta Ta B B Ta Ta B B Ta Ta B B Ta Ta B B Ta Ta B B Ta Ta B B Ta Ta B B Ta Ta B B Ta Ta B B Ta", "substrate_atoms": 96, "positions_from_the_learned_potential_A": [[3.34, 5.25, 6.95], [0.0, 3.22, 6.73], [1.67, 2.71, 7.56], [1.67, 0.78, 7.77], [1.67, 3.5, 9.42], [1.67, 5.43, 9.59], [0.0, 0.57, 10.44], [0.0, 2.74, 10.49], [0.0, 5.45, 12.52], [0.0, 3.28, 12.59], [1.67, 2.72, 13.5], [1.67, 0.77, 13.6], [1.67, 3.5, 15.27], [1.67, 5.44, 15.37], [0.0, 0.55, 16.28], [0.0, 2.72, 16.35], [0.0, 5.45, 18.37], [0.0, 3.28, 18.44], [1.67, 2.72, 19.35], [1.67, 0.77, 19.44], [1.67, 3.5, 21.12], [1.67, 5.44, 21.22], [0.0, 0.55, 22.13], [0.0, 2.72, 22.2], [0.0, 5.5, 24.23], [3.34, 3.33, 24.23], [1.67, 2.78, 25.07], [1.67, 0.84, 25.27], [1.66, 3.56, 26.81], [1.67, 5.48, 27.13], [0.0, 0.35, 28.11], [3.33, 2.8, 27.91], [3.34, 10.7, 6.95], [0.0, 8.67, 6.73], [1.67, 8.16, 7.56], [1.67, 6.23, 7.77], [1.67, 8.95, 9.42], [1.67, 10.88, 9.59], [0.0, 6.02, 10.44], [0.0, 8.19, 10.49], [0.0, 10.9, 12.52], [0.0, 8.73, 12.59], [1.67, 8.17, 13.5], [1.67, 6.22, 13.6], [1.67, 8.95, 15.27], [1.67, 10.89, 15.37], [0.0, 6.0, 16.28], [0.0, 8.17, 16.35], [0.0, 10.9, 18.37], [0.0, 8.73, 18.44], [1.67, 8.17, 19.35], [1.67, 6.22, 19.44], [1.67, 8.95, 21.12], [1.67, 10.89, 21.22], [0.0, 6.0, 22.13], [0.0, 8.17, 22.2], [0.0, 10.93, 24.3], [0.0, 8.75, 24.26], [1.67, 8.21, 25.14], [1.67, 6.27, 25.35], [1.68, 9.01, 26.88], [1.68, 10.93, 27.35], [0.0, 6.01, 28.14], [0.01, 8.28, 27.96], [3.34, 16.15, 6.95], [0.0, 14.12, 6.73], [1.67, 13.61, 7.56], [1.67, 11.68, 7.77], [1.67, 14.4, 9.42], [1.67, 16.33, 9.59], [0.0, 11.47, 10.44], [0.0, 13.64, 10.49], [0.0, 16.35, 12.52], [0.0, 14.18, 12.59], [1.67, 13.62, 13.5], [1.67, 11.67, 13.6], [1.67, 14.4, 15.27], [1.67, 16.34, 15.37], [0.0, 11.45, 16.28], [0.0, 13.62, 16.35], [0.0, 16.35, 18.37], [0.0, 14.18, 18.44], [1.67, 13.62, 19.35], [1.67, 11.67, 19.44], [1.67, 14.4, 21.12], [1.67, 16.34, 21.22], [0.0, 11.45, 22.13], [0.0, 13.62, 22.2], [3.34, 16.33, 24.21], [0.0, 14.15, 24.25], [1.67, 13.59, 25.13], [1.67, 11.68, 25.5], [1.67, 14.54, 26.75], [1.67, 0.08, 27.03], [0.01, 11.2, 28.51], [3.34, 14.09, 27.95], [0.01, 8.04, 41.27], [1.68, 9.68, 40.62], [1.68, 8.05, 39.57], [0.01, 9.68, 38.86], [1.68, 8.05, 37.05], [0.01, 9.68, 36.36], [0.01, 8.05, 35.29], [1.68, 9.67, 34.6], [0.01, 8.05, 32.75], [1.68, 9.67, 32.05], [1.68, 8.04, 30.99], [0.01, 9.84, 30.3], [0.01, 11.31, 41.27], [1.68, 12.95, 40.62], [1.68, 11.32, 39.57], [0.01, 12.95, 38.86], [1.68, 11.32, 37.05], [0.01, 12.95, 36.36], [0.01, 11.32, 35.29], [1.68, 12.96, 34.59], [0.01, 11.3, 32.82], [1.68, 12.95, 32.05], [1.68, 11.31, 31.15], [0.01, 12.77, 30.31], [0.01, 14.58, 41.27], [1.68, 16.22, 40.62], [1.68, 14.59, 39.57], [0.01, 16.22, 38.86], [1.68, 14.59, 37.05], [0.01, 16.22, 36.36], [0.01, 14.59, 35.29], [1.68, 16.21, 34.59], [0.01, 14.58, 32.74], [1.68, 16.21, 32.02], [1.68, 14.59, 30.97], [0.01, 16.28, 30.17], [0.01, 1.5, 41.27], [1.68, 3.14, 40.62], [1.68, 1.51, 39.57], [0.01, 3.14, 38.86], [1.68, 1.51, 37.05], [0.01, 3.14, 36.36], [0.01, 1.51, 35.29], [1.68, 3.14, 34.62], [0.01, 1.47, 32.8], [1.68, 3.14, 32.2], [1.68, 1.49, 31.05], [0.01, 3.18, 30.56], [0.01, 4.77, 41.27], [1.68, 6.41, 40.62], [1.68, 4.78, 39.57], [0.01, 6.41, 38.86], [1.68, 4.78, 37.05], [0.01, 6.41, 36.36], [0.01, 4.78, 35.29], [1.68, 6.43, 34.6], [0.01, 4.82, 32.82], [1.68, 6.43, 32.03], [1.68, 4.82, 31.07], [0.01, 6.36, 30.18]], "relaxed_positions_A": [[3.34, 5.25, 6.95], [0.0, 3.22, 6.73], [1.67, 2.71, 7.56], [1.67, 0.78, 7.77], [1.67, 3.5, 9.42], [1.67, 5.43, 9.59], [0.0, 0.57, 10.44], [0.0, 2.74, 10.49], [0.0, 5.45, 12.52], [0.0, 3.28, 12.59], [1.67, 2.72, 13.5], [1.67, 0.77, 13.6], [1.67, 3.5, 15.27], [1.67, 5.44, 15.37], [0.0, 0.55, 16.28], [0.0, 2.72, 16.35], [0.0, 5.45, 18.37], [0.0, 3.28, 18.44], [1.67, 2.72, 19.35], [1.67, 0.77, 19.44], [1.67, 3.5, 21.12], [1.67, 5.44, 21.22], [0.0, 0.55, 22.13], [0.0, 2.72, 22.2], [-0.01, 5.49, 24.23], [3.32, 3.33, 24.22], [1.65, 2.79, 25.09], [1.67, 0.86, 25.34], [1.62, 3.67, 26.75], [1.65, 5.56, 27.07], [0.0, 0.25, 28.23], [3.28, 3.06, 27.93], [3.34, 10.7, 6.95], [0.0, 8.67, 6.73], [1.67, 8.16, 7.56], [1.67, 6.23, 7.77], [1.67, 8.95, 9.42], [1.67, 10.88, 9.59], [0.0, 6.02, 10.44], [0.0, 8.19, 10.49], [0.0, 10.9, 12.52], [0.0, 8.73, 12.59], [1.67, 8.17, 13.5], [1.67, 6.22, 13.6], [1.67, 8.95, 15.27], [1.67, 10.89, 15.37], [0.0, 6.0, 16.28], [0.0, 8.17, 16.35], [0.0, 10.9, 18.37], [0.0, 8.73, 18.44], [1.67, 8.17, 19.35], [1.67, 6.22, 19.44], [1.67, 8.95, 21.12], [1.67, 10.89, 21.22], [0.0, 6.0, 22.13], [0.0, 8.17, 22.2], [0.0, 10.96, 24.32], [0.0, 8.79, 24.24], [1.67, 8.26, 25.13], [1.66, 6.32, 25.3], [1.67, 9.01, 26.87], [1.68, 10.9, 27.37], [-0.01, 6.03, 28.12], [0.0, 8.29, 27.97], [3.34, 16.15, 6.95], [0.0, 14.12, 6.73], [1.67, 13.61, 7.56], [1.67, 11.68, 7.77], [1.67, 14.4, 9.42], [1.67, 16.33, 9.59], [0.0, 11.47, 10.44], [0.0, 13.64, 10.49], [0.0, 16.35, 12.52], [0.0, 14.18, 12.59], [1.67, 13.62, 13.5], [1.67, 11.67, 13.6], [1.67, 14.4, 15.27], [1.67, 16.34, 15.37], [0.0, 11.45, 16.28], [0.0, 13.62, 16.35], [0.0, 16.35, 18.37], [0.0, 14.18, 18.44], [1.67, 13.62, 19.35], [1.67, 11.67, 19.44], [1.67, 14.4, 21.12], [1.67, 16.34, 21.22], [0.0, 11.45, 22.13], [0.0, 13.62, 22.2], [3.34, 16.36, 24.25], [0.0, 14.18, 24.25], [1.67, 13.63, 25.15], [1.67, 11.71, 25.51], [1.67, 14.55, 26.78], [1.67, 0.09, 27.11], [0.01, 11.12, 28.56], [3.34, 14.02, 27.96], [0.03, 7.94, 41.32], [1.7, 9.58, 40.67], [1.7, 7.95, 39.62], [0.03, 9.58, 38.91], [1.7, 7.95, 37.1], [0.03, 9.58, 36.41], [0.03, 7.95, 35.34], [1.7, 9.58, 34.64], [0.02, 7.96, 32.77], [1.69, 9.59, 32.11], [1.69, 7.99, 31.03], [0.02, 9.76, 30.32], [0.03, 11.21, 41.32], [1.7, 12.85, 40.67], [1.7, 11.22, 39.62], [0.03, 12.85, 38.91], [1.7, 11.22, 37.1], [0.03, 12.85, 36.41], [0.03, 11.22, 35.34], [1.7, 12.86, 34.64], [0.02, 11.22, 32.84], [1.7, 12.86, 32.1], [1.69, 11.24, 31.16], [0.02, 12.71, 30.31], [0.03, 14.48, 41.32], [1.7, 16.12, 40.67], [1.7, 14.49, 39.62], [0.03, 16.12, 38.91], [1.7, 14.49, 37.1], [0.03, 16.12, 36.41], [0.03, 14.49, 35.34], [1.7, 16.1, 34.65], [0.03, 14.48, 32.79], [1.7, 16.09, 32.08], [1.7, 14.51, 31.04], [0.02, 16.18, 30.19], [0.03, 1.4, 41.32], [1.7, 3.04, 40.67], [1.7, 1.41, 39.62], [0.03, 3.04, 38.91], [1.7, 1.41, 37.1], [0.03, 3.04, 36.41], [0.03, 1.41, 35.34], [1.7, 3.04, 34.66], [0.03, 1.36, 32.86], [1.71, 2.99, 32.27], [1.7, 1.39, 31.12], [0.04, 3.05, 30.59], [0.03, 4.67, 41.32], [1.7, 6.31, 40.67], [1.7, 4.68, 39.62], [0.03, 6.31, 38.91], [1.7, 4.68, 37.1], [0.03, 6.31, 36.41], [0.03, 4.68, 35.34], [1.7, 6.33, 34.64], [0.03, 4.71, 32.81], [1.69, 6.35, 32.05], [1.69, 4.79, 31.01], [0.01, 6.34, 30.15]], "largest_force_eV_per_A": 0.044}, "notes_on_the_results": {"warnings": ["The Fermi level has reached r²SCAN's own conduction band, whose carriers hold it back, so the barriers are less sure. The edges are read just behind the relaxed atoms.", "A negative barrier's size isn't reliable, since the edges were corrected after the charge had settled, and the k-mesh misses the band's extremum. It means that there is little or no barrier, and that the other is about the gap."]}, "run_times": ["structure search with the learned potential PET-MAD and D3 (156 atoms): 205 s on 16 vCPUs (Intel Xeon).", "r²SCAN+rVV10 potentials and edges of a bulk crystal in our DFT code (8 atoms): 4 s on 16 vCPUs (AMD EPYC).", "HSE06 band edges of a bulk crystal in our DFT code (8 atoms): 22 s on 16 vCPUs (AMD EPYC).", "r²SCAN+rVV10 relaxation of a slab in our DFT code, 6 runs (60 to 156 atoms): 133 to 1,017 s each on 16 vCPUs (Intel Xeon).", "r²SCAN+rVV10 single point of a slab in our DFT code, 7 runs (60 to 156 atoms): 37 to 638 s each on 16 vCPUs (AMD EPYC, Intel Xeon).", "r²SCAN+rVV10 relaxation of a slab in our DFT code (60 atoms): 171 s on 16 vCPUs (Intel Xeon)."]}